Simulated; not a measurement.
{"subject": "Diffusion of C as an interstitial along the coherent interface of C54 TiSi2(001) with O-terminated α-quartz SiO2(0001)", "series": ["Interstitials diffusing along the coherent interface of C54 TiSi2(001) with O-terminated α-quartz SiO2(0001), in which the moving element changes", "Diffusion of C as an interstitial along interfaces of TiSi2 (C54), in which the liner or cap changes"], "method": "Plane-wave PAW r²SCAN, at a cutoff of 540 eV, with no spin–orbit coupling, zero-point energy, tunnelling or entropy. The periodic cell has 108 sites and one defect, 8.2 Å from its images. Its size is fixed, as are the atoms at its second interface, 12.8 Å away through the TiSi2 and 11.5 Å on the other side. The perfect crystal's cell has 96 sites, and meshes that are about as dense. A learned potential proposed the defect's forms and the hops between them, some of several atoms at once, from 4.5 Å into the TiSi2, where heights are negative, to 1.0 Å beyond the interface. The guest wasn't tried on the sites of the SiO2 or inside that, where it may lie lower. An optimiser of ours then relaxed on r²SCAN's forces the forms that might be lowest, and the forms and saddles of the lowest routes, aiming at 0.03 eV/Å, on 6 k-points and with a Gaussian smearing of 0.25 eV. Those runs had no spin. Hops in which atoms pass from site to site in a ring round the cell, or that take an antisite about half its width from the rest of the defect, were left out. Each relaxed hop was traced from end to end, in steps that move no atom by more than about 1 Å, so a short one may have no points but its ends and its top. No frequencies were calculated. Each energy is a single point on 41 k-points, with a search for lower electronic states, extrapolated from a smearing of 0.15 eV. There the program solves a few k-points and interpolates to the rest, and the search's trials take a coarser mesh. The other methods are such single points on r²SCAN's deciding structures, on 41 k-points, scaled to their own volume of TiSi2: PBEsol (510 eV, lengths × 0.996) and RPBE (510 eV, lengths × 1.0114). Lengths, charges and moments are r²SCAN's. A route is a chain of hops that carries C on without end, at least partly along the named direction, and its migration barrier is its highest point over that defect's lowest form. Each migration barrier counts from the lowest state in its own cell, so where the interface binds the mover it can have a higher one than the crystal and still carry more.", "known_errors": "In random cases without a gap, a second search, twice as hard and on another potential, changed the easiest direction's value by 0.03 eV on average (2% of the mean value), and by over 0.1 eV in 4 of 32, and the other direction's by 0.02 eV on average (1% of the mean value), and by over 0.1 eV in 3 of 32. In tests, mostly of metals' grain boundaries, a new search in a cell of about twice the area changed the easiest direction's value by 0.15 eV on average (8% of the mean value), and by over 0.1 eV in 7 of 12, and the other direction's by 0.13 eV on average (6% of the mean value), and by over 0.1 eV in 3 of 11. One ordered boundary or interface at 0 K isn't a real one, which is more disordered and has many routes.", "lab_check": "This sort missed its lab check, of activation energies along wires' interfaces. Differences between liners or caps were off by 0.39 eV, or 128% of their measured size. Real liners and caps are often amorphous, and ours are crystals.", "clean_interface": {"method": "r²SCAN", "surface_cells_of_wire_and_partner": [1, 1], "angle_between_their_shortest_lattice_vectors_deg": 0.1, "wire_strain_percent": 0, "partner_principal_strains_percent": [-2.9, -3.4], "wire_thickness_A": 12.8, "partner_thickness_A": 11.4, "wire_atoms_in_a_full_layer": 9, "wire_atoms_added_at_the_interface": -6, "wires_outer_layers": [{"atoms": 3, "spacing_from_the_partners_first_layer_A": 0.36}, {"atoms": 9, "spacing_from_the_partners_first_layer_A": 2.23}], "pairs_across_the_interface": {"Si-O": {"shortest_A": 1.65, "within_2.12_A": {"pairs_per_nm2": 6.8, "mean_A": 1.7}}, "Si-Si": {"shortest_A": 2.88}, "Ti-O": {"shortest_A": 1.94, "within_2.71_A": {"pairs_per_nm2": 11.9, "mean_A": 2.22}}, "Ti-Si": {"shortest_A": 2.91, "within_3.25_A": {"pairs_per_nm2": 3.4, "mean_A": 3.07}}}, "work_of_parting_one_layer_within_the_wire_J_m2": 3.26, "found_by": "learned potentials' searches over translations and the number of the wire's formula units, with the lowest forms relaxed in r²SCAN. The orientation and termination were chosen, and the interface was kept sharp."}, "in_the_perfect_crystal": [{"defect": "C as an interstitial", "searched": {"PET-MAD": {"starts": 45, "forms": 7, "paths": 219}, "r²SCAN": {"forms": 3, "paths": 7, "further_tops_looked_at": 28}}, "forms": [{"form": "A", "C": {"neighbours_A": {"Si": [1.91, 1.92, 2.01, 2.01]}, "next_atom_beyond_those_A": 2.51, "Voronoi_volume_A3": 8.9, "Bader_charge_e": -2.71}, "over_the_lowest_form_eV": {"r²SCAN": 0.0}}, {"form": "B", "C": {"neighbours_A": {"Si": [1.85, 2.0, 2.02], "Ti": [1.92]}, "next_atom_beyond_those_A": 2.43, "Voronoi_volume_A3": 9.4, "Bader_charge_e": -2.38}, "over_the_lowest_form_eV": {"r²SCAN": 0.9}}], "main_hops": [{"hop": 1, "between_forms": ["B", "B"], "atoms_that_move_A": [["C", 1.33]], "C_at_the_top": {"neighbours_A": {"Si": [1.79, 2.2, 2.32], "Ti": [1.88, 2.35, 2.35]}, "next_atom_beyond_those_A": 2.77, "Voronoi_volume_A3": 9.6, "Bader_charge_e": -1.97}, "top_over_its_two_ends_eV": {"r²SCAN": [0.04, 0.04]}, "top_over_the_lowest_form_eV": {"r²SCAN": 0.93}}, {"hop": 2, "between_forms": ["A", "B"], "atoms_that_move_A": [["C", 1.19]], "C_at_the_top": {"neighbours_A": {"Si": [1.89, 1.89, 1.99], "Ti": [2.0]}, "next_atom_beyond_those_A": 2.35, "Voronoi_volume_A3": 9.4, "Bader_charge_e": -2.46}, "top_over_its_two_ends_eV": {"r²SCAN": [0.98, 0.08]}, "top_over_the_lowest_form_eV": {"r²SCAN": 0.98}}], "lowest_route_in_any_direction": {"hops_in_a_repeat": 6, "repeat_A": 4.78, "highest_hop": 2, "migration_barrier_eV": {"r²SCAN": 0.98, "PBEsol": 0.94, "RPBE": 0.84}}}], "at_the_interface": [{"defect": "C as an interstitial", "searched": {"PET-MAD": {"starts": 220, "forms": 69, "paths": 952}, "r²SCAN": {"forms": 19, "paths": 19, "further_tops_looked_at": 28}}, "forms": [{"form": "A", "C": {"height_A": -0.47, "neighbours_A": {"Si": [1.83, 1.85, 1.85]}, "next_atom_beyond_those_A": 2.34, "Voronoi_volume_A3": 12.7, "Bader_charge_e": -2.7}, "over_the_lowest_form_eV": {"r²SCAN": 0.0}}, {"form": "B", "C": {"height_A": -1.03, "neighbours_A": {"Si": [1.8, 1.82]}, "next_atom_beyond_those_A": 2.23, "Voronoi_volume_A3": 10.2}, "over_the_lowest_form_eV": {"r²SCAN": 0.64}}, {"form": "C", "C": {"height_A": -1.13, "neighbours_A": {"Si": [1.89, 1.9, 1.91], "Ti": [2.33, 2.35, 2.38]}, "next_atom_beyond_those_A": 3.0, "Voronoi_volume_A3": 10.3, "Bader_charge_e": -2.62}, "atoms_between_sites": ["C", "Si", "Si", "Si"], "host_atoms_well_off_their_sites": 3, "over_the_lowest_form_eV": {"r²SCAN": 0.84}}, {"form": "D", "C": {"height_A": -2.45, "neighbours_A": {"Si": [1.92, 1.96, 2.08], "Ti": [1.98, 2.01]}, "next_atom_beyond_those_A": 2.71, "Voronoi_volume_A3": 9.2, "Bader_charge_e": -2.39}, "over_the_lowest_form_eV": {"r²SCAN": 1.64}}, {"form": "E", "C": {"height_A": -2.03, "neighbours_A": {"Si": [1.85, 1.92, 1.96]}, "next_atom_beyond_those_A": 2.4, "Voronoi_volume_A3": 9.3, "Bader_charge_e": -2.55}, "over_the_lowest_form_eV": {"r²SCAN": 1.68}}, {"form": "F", "C": {"height_A": -1.96, "neighbours_A": {"Si": [1.88, 1.93, 1.95], "Ti": [1.95, 2.3]}, "next_atom_beyond_those_A": 2.81, "Voronoi_volume_A3": 9.3}, "over_the_lowest_form_eV": {"r²SCAN": 1.76}}], "main_hops": [{"hop": 1, "between_forms": ["E", "F"], "atoms_that_move_A": [["C", 1.02]], "C_at_the_top": {"height_A": -1.99, "neighbours_A": {"Si": [1.87, 1.9, 1.97], "Ti": [2.1]}, "next_atom_beyond_those_A": 2.53, "Voronoi_volume_A3": 9.7}, "top_over_its_two_ends_eV": {"r²SCAN": [0.17, 0.09]}, "top_over_the_lowest_form_eV": {"r²SCAN": 1.85}}, {"hop": 2, "between_forms": ["F", "D"], "atoms_that_move_A": [["C", 1.4]], "C_at_the_top": {"height_A": -1.93, "neighbours_A": {"Si": [1.87, 1.97], "Ti": [1.92, 2.13]}, "next_atom_beyond_those_A": 2.38, "Voronoi_volume_A3": 9.6}, "top_over_its_two_ends_eV": {"r²SCAN": [0.31, 0.43]}, "top_over_the_lowest_form_eV": {"r²SCAN": 2.07}}, {"hop": 3, "between_forms": ["B", "E"], "atoms_that_move_A": [["C", 2.45]], "C_at_the_top": {"height_A": -1.98, "neighbours_A": {"Si": [1.82, 2.07], "Ti": [2.01, 2.28]}, "next_atom_beyond_those_A": 2.57, "Voronoi_volume_A3": 10.4}, "top_over_its_two_ends_eV": {"r²SCAN": [1.51, 0.47]}, "top_over_the_lowest_form_eV": {"r²SCAN": 2.14}}, {"hop": 4, "between_forms": ["C", "D"], "atoms_that_move_A": [["C", 2.19], ["Si", 0.99], ["Si", 0.9], ["Si", 0.88]], "C_at_the_top": {"height_A": -1.77, "neighbours_A": {"Si": [1.82, 2.0, 2.43], "Ti": [1.96, 2.04]}, "next_atom_beyond_those_A": 2.93, "Voronoi_volume_A3": 10.1}, "top_over_its_two_ends_eV": {"r²SCAN": [1.32, 0.51]}, "top_over_the_lowest_form_eV": {"r²SCAN": 2.15}}], "lowest_route_along_[110]": {"hops_in_a_repeat": 11, "repeat_A": {"[110]": 7.12, "the normal to [110]": 4.13}, "highest_hop": 4, "migration_barrier_eV": {"r²SCAN": 2.15, "PBEsol": 2.09, "RPBE": 1.94}}, "lowest_route_along_the_normal_to_[110]": {"hops_in_a_repeat": 11, "repeat_A": {"[110]": 7.12, "the normal to [110]": 4.13}, "highest_hop": 4, "migration_barrier_eV": {"r²SCAN": 2.15, "PBEsol": 2.09, "RPBE": 1.94}}}], "result": {"in the perfect crystal": {"migration_barrier_eV": {"r²SCAN": 0.98, "PBEsol": 0.94, "RPBE": 0.84}}, "along [110]": {"migration_barrier_eV": {"r²SCAN": 2.15, "PBEsol": 2.09, "RPBE": 1.94}}, "along the normal to [110]": {"migration_barrier_eV": {"r²SCAN": 2.15, "PBEsol": 2.09, "RPBE": 1.94}}, "segregation_energy_eV_negative_if_bound": {"r²SCAN": -1.95, "PBEsol": -1.73, "RPBE": -1.76}, "easiest_top_over_the_lowest_state_in_the_perfect_crystal_eV": {"r²SCAN": 0.21, "PBEsol": 0.36, "RPBE": 0.18}, "easiest_direction_less_the_perfect_crystal_eV": {"r²SCAN": 1.18, "PBEsol": 1.14, "RPBE": 1.1}, "agreement": "The methods agree on the sign. In r²SCAN, PBEsol and RPBE the migration barrier is higher along the interface. They span 0.08 eV, or 7% of the largest.", "with_the_segregation_energy_counted": {"about": "That difference plus the segregation energy is the change in the activation energy of the flux that this defect carries, while it's dilute and in equilibrium with the perfect crystal. A strongly bound one soon fills its sites, and then gains less. Another defect may carry more.", "easiest_direction_less_the_perfect_crystal_eV": {"r²SCAN": -0.77, "PBEsol": -0.58, "RPBE": -0.66}, "agreement": "The methods agree on the sign. In r²SCAN, PBEsol and RPBE that flux has a lower activation energy along the interface. They span 0.19 eV, or 25% of the largest."}, "log10_rates": {"about": "The common logarithm of (kT/h) exp(−E/kT), per second, with that migration barrier as E. The prefactor is assumed, and entropies and correlation are left out, so it may be off by a few powers of ten. It's for a defect that is already there.", "at_100_C": {"easiest direction": {"r²SCAN": -16.1, "PBEsol": -15.3, "RPBE": -13.3, "spread": 2.8}, "perfect crystal": {"r²SCAN": -0.3, "PBEsol": 0.2, "RPBE": 1.5, "spread": 1.8}}, "at_400_C": {"easiest direction": {"r²SCAN": -2.9, "PBEsol": -2.5, "RPBE": -1.4, "spread": 1.5}, "perfect crystal": {"r²SCAN": 5.8, "PBEsol": 6.1, "RPBE": 6.9, "spread": 1.1}}}}, "structures": {"of": "C as an interstitial, at the interface, relaxed in r²SCAN", "cell_A": [[7.1153, 4.1324, 0.0], [-7.1577, 4.1324, 0.0], [-1.769, 0.4366, 24.2586]], "interface_at_z_A": 12.13, "symbols": "Ti Si Si Ti Si Si Ti Si Si Si Si Si O O O O O O Ti Si Si Ti Si Si Ti Si Si Ti Si Si Ti Si Si Ti Si Si Ti Si Si Ti Si Si Ti Si Si Ti Si Si Ti Si Si Ti Si Si Ti Si Si Ti Si Si Ti Si Si Si Ti Si O O O O O O Si Si Si O O O O O O Si Si Si O O O O O O Si Si Si O O O O O O Si Si Si O O O O O O C", "lowest_form_A": [[-0.74, 3.1, 24.09], [-5.93, 4.08, 0.25], [-3.81, 5.6, 0.04], [-3.14, 7.23, 24.09], [-1.17, 4.09, 0.25], [0.94, 5.61, 0.06], [-5.5, 3.09, 24.1], [3.59, 4.08, 0.24], [-1.42, 1.47, 0.06], [-2.28, 0.86, 21.63], [-4.68, 4.95, 21.62], [0.07, 4.98, 21.63], [-2.79, 7.75, 22.32], [-5.15, 3.6, 22.32], [-0.38, 3.61, 22.32], [-4.78, 6.1, 22.79], [-0.05, 6.12, 22.8], [-2.4, 2.0, 22.81], [-0.18, 0.65, 2.19], [-4.95, 3.36, 2.27], [2.19, 2.05, 2.24], [-2.58, 4.79, 2.19], [-0.19, 3.36, 2.26], [-0.21, 6.19, 2.24], [2.18, 4.79, 2.19], [4.57, 3.36, 2.27], [-2.57, 2.05, 2.24], [-4.93, 4.77, 4.37], [2.22, 6.15, 4.38], [-2.59, 3.39, 4.36], [-0.19, 4.78, 4.37], [-0.13, 2.03, 4.36], [2.17, 3.38, 4.35], [4.58, 4.78, 4.38], [-2.54, 6.16, 4.38], [-0.23, 7.52, 4.36], [0.98, 6.82, 6.51], [3.35, 5.44, 6.52], [-3.72, 4.08, 6.5], [-1.37, 2.67, 6.48], [0.98, 1.27, 6.47], [1.03, 4.11, 6.46], [3.38, 2.7, 6.52], [-1.41, 5.43, 6.49], [5.8, 4.08, 6.51], [-3.66, 2.67, 8.66], [3.43, 4.12, 8.7], [-1.36, 1.26, 8.65], [1.09, 2.69, 8.53], [-6.09, 4.09, 8.65], [-3.76, 5.42, 8.62], [-1.4, 6.82, 8.65], [-1.33, 4.07, 8.55], [0.98, 5.42, 8.64], [2.07, 4.69, 10.87], [4.57, 3.46, 10.82], [-2.41, 2.0, 10.94], [-0.06, 0.59, 10.93], [-4.95, 3.31, 10.68], [2.19, 1.96, 10.75], [-2.55, 4.75, 10.72], [-1.45, 3.45, 12.7], [-0.16, 3.13, 10.51], [-0.14, 6.14, 10.74], [-4.93, 4.49, 12.78], [3.24, 2.96, 12.68], [2.47, 4.46, 13.01], [-6.93, 4.71, 12.95], [-2.66, 4.46, 13.35], [-2.96, 6.96, 14.06], [-5.04, 2.85, 13.8], [-0.72, 2.76, 13.99], [-2.43, 5.54, 14.6], [2.45, 5.53, 14.3], [-0.03, 1.33, 14.36], [3.92, 5.56, 14.97], [-5.67, 5.59, 14.97], [-0.9, 5.61, 15.02], [-3.3, 4.93, 15.8], [1.5, 4.88, 15.45], [-0.86, 0.57, 15.51], [4.8, 4.97, 16.18], [-4.82, 5.09, 16.28], [0.08, 5.03, 16.18], [4.23, 3.61, 16.8], [-5.33, 3.67, 16.82], [-0.44, 3.62, 16.76], [-4.89, 6.16, 17.48], [0.06, 6.02, 17.45], [-2.25, 1.9, 17.39], [3.31, 3.12, 18.05], [0.92, 7.23, 18.07], [-1.35, 3.09, 17.99], [2.41, 4.32, 18.63], [-7.18, 4.23, 18.66], [-2.33, 4.23, 18.59], [-2.89, 6.68, 19.21], [-5.2, 2.63, 19.24], [-0.41, 2.59, 19.2], [-2.3, 5.3, 19.81], [2.46, 5.37, 19.85], [-7.06, 5.33, 19.84], [-3.14, 1.38, 20.36], [-5.54, 5.47, 20.35], [-0.8, 5.49, 20.35], [-3.17, 4.81, 21.07], [1.59, 4.87, 21.1], [-7.92, 4.88, 21.11], [-0.42, 4.56, 11.66]], "top_of_the_easiest_route_A": [[-0.74, 3.1, 24.09], [-5.93, 4.08, 0.25], [-3.81, 5.6, 0.04], [-3.14, 7.23, 24.09], [-1.17, 4.09, 0.25], [0.94, 5.61, 0.06], [-5.5, 3.09, 24.1], [3.59, 4.08, 0.24], [-1.42, 1.47, 0.06], [-2.28, 0.86, 21.63], [-4.68, 4.95, 21.62], [0.07, 4.98, 21.63], [-2.79, 7.75, 22.32], [-5.15, 3.6, 22.32], [-0.38, 3.61, 22.32], [-4.78, 6.1, 22.79], [-0.05, 6.12, 22.8], [-2.4, 2.0, 22.81], [-0.16, 0.68, 2.19], [-4.94, 3.38, 2.27], [2.2, 2.07, 2.23], [-2.57, 4.81, 2.2], [-0.18, 3.38, 2.27], [-0.2, 6.21, 2.24], [2.19, 4.81, 2.18], [4.58, 3.39, 2.27], [-2.56, 2.08, 2.24], [-4.93, 4.8, 4.37], [2.24, 6.19, 4.36], [-2.57, 3.41, 4.38], [-0.18, 4.82, 4.37], [-0.12, 2.07, 4.38], [2.18, 3.41, 4.34], [4.59, 4.81, 4.38], [-2.53, 6.2, 4.38], [-0.23, 7.56, 4.35], [1.01, 6.86, 6.48], [3.38, 5.49, 6.5], [-3.7, 4.16, 6.5], [-1.34, 2.74, 6.54], [0.99, 1.3, 6.49], [1.07, 4.15, 6.44], [3.39, 2.75, 6.5], [-1.39, 5.5, 6.5], [5.83, 4.15, 6.51], [-3.62, 2.74, 8.64], [3.43, 4.17, 8.65], [-1.34, 1.32, 8.74], [1.04, 2.74, 8.56], [-6.04, 4.05, 8.62], [-3.82, 5.51, 8.63], [-1.38, 6.91, 8.64], [-1.36, 4.22, 8.64], [1.05, 5.44, 8.58], [2.21, 4.75, 10.9], [4.49, 3.46, 10.77], [-2.64, 1.9, 10.95], [-0.08, 0.45, 10.95], [-4.88, 3.3, 10.7], [2.12, 2.01, 10.77], [-2.62, 4.88, 10.74], [-1.64, 3.14, 12.74], [-0.24, 3.88, 11.14], [-0.03, 6.11, 10.61], [-4.94, 4.48, 12.8], [3.16, 2.91, 12.71], [2.45, 4.44, 13.05], [-6.96, 4.65, 12.97], [-2.64, 4.43, 13.25], [-2.9, 6.94, 13.98], [-5.0, 2.85, 13.84], [-0.89, 2.6, 14.1], [-2.42, 5.5, 14.52], [2.45, 5.51, 14.34], [-0.08, 1.23, 14.41], [3.92, 5.5, 14.99], [-5.72, 5.56, 15.0], [-0.9, 5.53, 14.97], [-3.32, 4.9, 15.71], [1.5, 4.86, 15.48], [-0.87, 0.43, 15.56], [4.79, 4.91, 16.2], [-4.82, 5.04, 16.27], [0.06, 5.0, 16.17], [4.2, 3.55, 16.82], [-5.32, 3.62, 16.81], [-0.45, 3.6, 16.77], [-4.88, 6.09, 17.48], [0.02, 6.02, 17.42], [-2.24, 1.86, 17.4], [3.29, 3.07, 18.07], [0.92, 7.2, 18.05], [-1.36, 3.06, 18.0], [2.38, 4.26, 18.65], [-7.16, 4.21, 18.65], [-2.34, 4.2, 18.59], [-2.89, 6.65, 19.22], [-5.21, 2.59, 19.22], [-0.41, 2.57, 19.2], [-2.3, 5.27, 19.81], [2.46, 5.34, 19.85], [-7.06, 5.31, 19.83], [-3.14, 1.37, 20.36], [-5.54, 5.46, 20.34], [-0.79, 5.47, 20.34], [-3.17, 4.79, 21.08], [1.59, 4.87, 21.12], [-7.92, 4.87, 21.11], [0.19, 2.3, 10.36]]}, "run_times": ["search for forms and paths on the learned potential PET-MAD (109 atoms): 4,657 s on 16 vCPUs (AMD EPYC).", "r²SCAN relaxations of forms, paths and saddles in the DFT code, 72 runs (97 to 109 atoms): 85 to 2,435 s each on 8 vCPUs (AMD EPYC, Intel Xeon).", "search for forms and paths on the learned potential PET-MAD, 26 runs (97 to 109 atoms): 24 to 1,727 s each on 8 vCPUs (AMD EPYC, Intel Xeon).", "r²SCAN single point, with a search for lower electronic states, in the DFT code, 16 runs (96 to 109 atoms): 399 to 1,367 s each on 8 vCPUs (AMD EPYC, Intel Xeon).", "PBEsol stresses of the perfect crystal, for its lattice, in the DFT code (6 atoms): 76 s on 16 vCPUs (AMD EPYC).", "PBEsol single point, with a search for lower electronic states, in the DFT code, 8 runs (96 to 109 atoms): 234 to 337 s each on 8 vCPUs (AMD EPYC, AMD EPYC 9755, Intel Xeon).", "RPBE stresses of the perfect crystal, for its lattice, in the DFT code (6 atoms): 59 s on 16 vCPUs (AMD EPYC).", "RPBE single point, with a search for lower electronic states, in the DFT code, 8 runs (96 to 109 atoms): 208 to 577 s each on 8 vCPUs (AMD EPYC, AMD EPYC 9755, Intel Xeon, Intel Xeon 6975P-C)."]}